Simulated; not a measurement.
{"formula": "Ba3Rh2IrO9", "space_group": "R-3m", "property": "Bader charges", "method": {"name": "r²SCAN, with Bader's analysis of the density", "program": "our DFT code", "known_error": "In our tests on over 100 crystals, our DFT code's and VASP's mean charges of an element differed by 0.01 e in the median, and by about 0.3 e at most, in perchlorates, where our DFT code's match a calculation with all the electrons."}, "notes": ["Sites are numbered by element in the order of the structure's list, and are given only where an element's atoms differ by 0.05 e or more.", "A Bader charge is not an oxidation state: in a salt it's usually smaller, and in an alloy it also counts how the atoms share the space.", "Our own script averages the atoms' charges, and gives any maximum of the density on a bond between two like atoms of a non-metal or metalloid to those atoms.", "Electrons between the atoms, as in an electride, count as an atom's unless the density has a maximum there.", "The values leave out spin–orbit coupling.", "The remaining notes are on the crystal's structure and ground state.", "Without a U, r²SCAN can turn an insulating oxide or halide with moments into a metal.", "r²SCAN can give a metal moments that are too large, or that the real one lacks, and can choose the wrong order."], "caution": "The crystal's structure or ground state is in some doubt; see the notes after the results.", "structure": {"cell": {"a": 5.774, "c": 21.695}, "sites": [["Ba", "3a", 0, 0, 0], ["Ba", "6c", 0, 0, 0.224], ["Rh", "6c", 0, 0, 0.3851], ["Ir", "3b", 0, 0, 0.5], ["O", "9e", 0.5, 0, 0], ["O", "18h", 0.1571, 0.8429, 0.5572]], "relaxed_in": "r²SCAN", "starting_structure": "a guess, made by putting other elements into another crystal's structure, and relaxing or resizing it with learned potentials"}, "values": {"mean_charges_e": {"Ba": 1.63, "Rh": 1.51, "Ir": 1.72, "O": -1.07}, "charges_of_unlike_sites_e": {"O1": -1.14, "O2": -1.03}, "mean_basin_volumes_Å3": {"Ba": 22.3, "Rh": 10.5, "Ir": 11.3, "O": 12.2}}, "ground_state": {"method": "r²SCAN", "program": "our DFT code", "energy_above_hull_meV_per_atom": 17, "magnetic_order": "ferromagnetic"}, "notes_on_the_results": {"notes": ["The remaining notes are on the crystal's structure and ground state.", "The Rh ions lie on a symmetry axis and, by a rough count from the net moment, may have their d level partly filled. Uniform strains that split it led to no clearly lower state, but no run started from a Jahn–Teller distortion that alternates from ion to ion. So r²SCAN could have missed a gap that needs such a distortion, or an order of the orbitals or charges."]}, "run_times": {"this_property": ["Our DFT code, r²SCAN single point with Bader charges (15 atoms, 784 k-points, spin-polarised): 42 s on 16 vCPUs (AMD EPYC)."]}}